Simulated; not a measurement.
{"series": "Ordered monolayers: R–PO(OH)₂ → RPO₃H* + ½ H₂; bare W(110); 4.04 molecules per nm²", "what_changes": "the tail", "about": "These values are gathered from the members' own records, and the series may have further members that aren't given here. A pair of members is compared in the methods that have both. The methods disagree on it if two put it in opposite orders, each by more than any stated margin, and it's otherwise too close to tell if one is within that margin. Signs are counted likewise. A percentage is null where the mean size is within the margin. Agreement between methods doesn't show that they're right.", "quantities": [{"quantity": "the energy of the equation, per molecule, in eV", "methods_and_checks": ["Plane-wave PAW DFT in VASP 6.6.1, at 0 K with no vibrations. rev-vdW-DF2 relaxed the structures, and r²SCAN+rVV10, optB88-vdW and BEEF-vdW are single points on those. These calculations missed our marks against measured monolayers, as their changes of work function are off by 69 to 87%, mostly too negative, and their energies are unchecked. A second, harder search of 55 random layers found a packing over 0.1 eV lower for 3 of them, by up to 0.3 eV (16%). It moved their changes of work function, which depend strongly on the packing, by about 0.14 eV (12%) on average, and by up to 1.6 eV."], "members": [{"member": "R = ethyl", "rev-vdW-DF2": -2.83, "r²SCAN+rVV10": -3.05, "optB88-vdW": -2.95, "BEEF-vdW": -2.25}, {"member": "R = butyl", "rev-vdW-DF2": -2.98, "r²SCAN+rVV10": -3.2, "optB88-vdW": -3.17, "BEEF-vdW": -2.41}, {"member": "R = pentafluorophenyl", "rev-vdW-DF2": -3.13, "r²SCAN+rVV10": -3.44, "optB88-vdW": -3.4, "BEEF-vdW": -2.53}, {"member": "R = phenyl", "note": "A ring has leant over, and binds the metal through its own carbons, so its values are unlike an upright layer's, which in BEEF-vdW is often the lower. A proton has passed between the cell's heads, which hold 0 and 2 acidic H, so the equation gives only their average form.", "rev-vdW-DF2": -3.22, "r²SCAN+rVV10": -3.52, "optB88-vdW": -3.22, "BEEF-vdW": -2.19}, {"member": "R = benzyl", "rev-vdW-DF2": -3.1, "r²SCAN+rVV10": -3.35, "optB88-vdW": -3.34, "BEEF-vdW": -2.4}, {"member": "R = octyl", "rev-vdW-DF2": -3.3, "r²SCAN+rVV10": -3.52, "optB88-vdW": -3.63, "BEEF-vdW": -2.69}, {"member": "R = 11-aminoundecyl", "rev-vdW-DF2": -3.63, "r²SCAN+rVV10": -3.84, "optB88-vdW": -4.09, "BEEF-vdW": -3.02}, {"member": "R = 11-hydroxyundecyl", "rev-vdW-DF2": -3.62, "r²SCAN+rVV10": -3.84, "optB88-vdW": -4.07, "BEEF-vdW": -3.01}, {"member": "R = undec-10-enyl", "rev-vdW-DF2": -3.54, "r²SCAN+rVV10": -3.76, "optB88-vdW": -3.96, "BEEF-vdW": -2.89}, {"member": "R = undecyl", "rev-vdW-DF2": -3.55, "r²SCAN+rVV10": -3.77, "optB88-vdW": -3.99, "BEEF-vdW": -2.9}, {"member": "R = 12,12,12-trifluorododecyl", "rev-vdW-DF2": -3.65, "r²SCAN+rVV10": -3.89, "optB88-vdW": -4.15, "BEEF-vdW": -3.03}, {"member": "R = biphenyl-4-yl", "rev-vdW-DF2": -3.36, "r²SCAN+rVV10": -3.6, "optB88-vdW": -3.67, "BEEF-vdW": -2.76}, {"member": "R = dodecyl", "rev-vdW-DF2": -3.65, "r²SCAN+rVV10": -3.86, "optB88-vdW": -4.12, "BEEF-vdW": -2.99}, {"member": "R = octadecyl", "rev-vdW-DF2": -4.18, "r²SCAN+rVV10": -4.38, "optB88-vdW": -4.88, "BEEF-vdW": -3.43}], "agreement": {"margin": 0.1, "all methods": {"on_each_member's_sign": {"agree": 14, "disagree": 0}, "on_each_pair's_order": {"agree": 67, "disagree": 2, "too_close_to_tell": 22}}, "r²SCAN+rVV10 against rev-vdW-DF2": {"on_each_member's_sign": {"agree": 14, "disagree": 0}, "on_each_pair's_order": {"agree": 71, "disagree": 0, "too_close_to_tell": 20}, "mean_difference": -0.234, "mean_absolute_difference_as_percent_of_the_mean_size": 6.9, "mean_absolute_difference_in_changes_between_members_as_percent_of_their_mean_size": 8.3}, "optB88-vdW against rev-vdW-DF2": {"on_each_member's_sign": {"agree": 14, "disagree": 0}, "on_each_pair's_order": {"agree": 72, "disagree": 1, "too_close_to_tell": 18}, "mean_difference": -0.35, "mean_absolute_difference_as_percent_of_the_mean_size": 10.3, "mean_absolute_difference_in_changes_between_members_as_percent_of_their_mean_size": 51.6}, "BEEF-vdW against rev-vdW-DF2": {"on_each_member's_sign": {"agree": 14, "disagree": 0}, "on_each_pair's_order": {"agree": 69, "disagree": 2, "too_close_to_tell": 20}, "mean_difference": 0.66, "mean_absolute_difference_as_percent_of_the_mean_size": 19.4, "mean_absolute_difference_in_changes_between_members_as_percent_of_their_mean_size": 26.2}}}, {"quantity": "the change of work function, in eV"}]}